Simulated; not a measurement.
{"series": "Cr in place of Mo at the dislocations of Mo", "what_changes": "the dislocation", "about": "These values are gathered from the members' own records, and the series may have further members that aren't given here. A pair of members is compared in the methods that have both. The methods disagree on it if two put it in opposite orders, each by more than any stated margin, and it's otherwise too close to tell if one is within that margin. Signs are counted likewise. A percentage is null where the mean size is within the margin. Agreement between methods doesn't show that they're right.", "quantities": [{"quantity": "the binding energy at the best place found, in eV (positive for attraction)", "methods_and_checks": ["Plane-wave PAW DFT, on periodic arrays of dislocations 1 to 4 nm apart. PBEsol relaxed the structures, or RPBE those of Fe, Co and Ni, and the other methods are single points. This kind of calculation narrowly missed its check against measurements. r²SCAN gave 9 of 13 bindings within a factor of 1.5 (median error 18%), while H in Al, N in Fe, O in Ta and Ag in Al were 36 to 70% too weak. Differences between like cases had 13 of 16 signs right, but a median error of 53%, where 50% was allowed. That covers only the hosts Al, Fe, Ni, Cu, Ag, Ta and W."], "members": [{"member": "1/2⟨111⟩ edge dislocation", "PBEsol": 0.72, "r²SCAN": 0.72, "RPBE": 0.65}, {"member": "1/2⟨111⟩ screw dislocation", "PBEsol": 0.1, "r²SCAN": 0.14, "RPBE": 0.09}, {"member": "1/2⟨111⟩ 71° mixed dislocation", "PBEsol": 0.73, "r²SCAN": 0.72, "RPBE": 0.65}, {"member": "⟨100⟩ edge dislocation", "PBEsol": 1.11, "r²SCAN": 1.09, "RPBE": 0.99}], "agreement": {"margin": 0.03, "all methods": {"on_each_member's_sign": {"agree": 4, "disagree": 0}, "on_each_pair's_order": {"agree": 5, "disagree": 0, "too_close_to_tell": 1}}, "r²SCAN against PBEsol": {"on_each_member's_sign": {"agree": 4, "disagree": 0}, "on_each_pair's_order": {"agree": 5, "disagree": 0, "too_close_to_tell": 1}, "mean_difference": 0.0025, "mean_absolute_difference_as_percent_of_the_mean_size": 2.6, "mean_absolute_difference_in_changes_between_members_as_percent_of_their_mean_size": 6.3}, "RPBE against PBEsol": {"on_each_member's_sign": {"agree": 4, "disagree": 0}, "on_each_pair's_order": {"agree": 5, "disagree": 0, "too_close_to_tell": 1}, "mean_difference": -0.07, "mean_absolute_difference_as_percent_of_the_mean_size": 10.5, "mean_absolute_difference_in_changes_between_members_as_percent_of_their_mean_size": 11.2}}}]}